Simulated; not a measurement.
{"property": "how strain changes a point defect's energies", "host": "wurtzite AlN", "formula": "AlN", "defect": "Be on a site of Al paired with Be on a site of Al", "symbol": "Be_Al–Be_Al", "method": "Plane-wave PAW DFT, in a supercell of 300 sites with one k-point at Γ, Gaussian smearing of 0.01 eV and no symmetry, at 0 K and without vibrations, dispersion or spin–orbit coupling. Each charge starts from its own lowest site, structure and spin, which a search of many sites, rebonded shapes and random moves had found in r²SCAN and HSE06, without strain and with an older build. HSE06 relaxed the atoms to 0.005 eV/Å without strain, and to 0.01 at each strain of the series. DD-r²SCAN and r²SCAN each moved the atoms again, without strain. Each method has its own lattice and elastic constants, and its cutoff's middle is 510 eV in HSE06, 570 eV in DD-r²SCAN and 570 eV in r²SCAN. DD-r²SCAN is a dielectric-dependent global hybrid on r²SCAN, whose 23.6% of exact exchange is the inverse of r²SCAN's optical permittivity. G₀W₀ gives only the slope of the host's gap, on r²SCAN's orbitals and lattice and among 6×6×2 k-points, and warned that its gap or screening isn't converged. Each relaxed cell was searched for lower electronic states, with an open shell's net spin held. A strained one starts from the unstrained structure and magnetic order, so another form may come lower under strain. Dipoles come from the stress less the perfect supercell's, averaged over the defect's own symmetry. Charged formation energies have Kumagai and Oba's correction, with r²SCAN's static permittivity and its slope in the strain. Their dipoles take the band edge's own slope, in place of the program's estimated offset.", "known_error": "Against measurements, and as a share of their mean size, HSE06 missed the volumes of 12 dopants in Si, Ge, GaAs and diamond by 20% on average, the pressure shifts of 16 levels in Si, Ge, GaAs and InP by 19%, and the traceless dipoles of 6 defects in Si and diamond by 26%, with every clear sign right. Most of those levels' shifts are largely the band's own. No other host was checked, and so no oxide or nitride.", "definitions": "Strain and stress are positive in tension. The conventional cell's a lies along x and its b in the plane of x and y, and tensors are listed as xx, yy, zz, yz, xz and xy. The elastic dipole is minus the formation energy's slope in the strain, with the atoms' chemical potentials fixed. The relaxation volume is that energy's slope in the pressure, where 1 Å³ is 6.24 meV/GPa. It's the crystal's change of volume at a fixed number of sites. An atom's listed neighbours are only its nearest, and may leave out bonds that are over about a tenth longer. A charged defect's values depend on where its electrons go, and have the Fermi level tied to the valence band's top unless they name the conduction band. Where a strain splits either edge, dipoles and slopes take its mean, while the series takes the highest valence state and the lowest conduction one. Under biaxial strain the crystal is a film on the named plane with a free face, and under uniaxial stress a bar along the named direction with free sides, both by linear elasticity. Slopes are for the printed orientation under each equivalent plane or direction. The series takes at each sign the one that lowers the energy most, as if the defect could turn. Each charge is oriented and turned by itself, so the difference of two charges' printed slopes needn't be a level's. The values hold only for the printed form and its copies under the host's symmetry. Any form on an unlike site or along an unlike bond (basal instead of along c, or the reverse) wasn't strained, though it can lie close in energy and have slopes of the other sign.", "notes": ["At the charge -2: In the search this pair lay above its separated parts at every Fermi level, so it isn't bound, and would last only while they can't move.", "By the search it can also take the charge +1, at which it wasn't strained."], "host_crystal": {"space_group": "P6_3mc", "a_b_c_Å": {"HSE06": [3.105, 3.105, 4.968], "DD-r²SCAN": [3.094, 3.094, 4.951], "r²SCAN": [3.107, 3.107, 4.979]}, "volume_per_atom_Å3": {"HSE06": 10.37, "DD-r²SCAN": 10.26, "r²SCAN": 10.41}, "bulk_modulus_GPa": {"HSE06": 212, "DD-r²SCAN": 220, "r²SCAN": 210}, "elastic_constants_in_HSE06_GPa": {"C11": 406, "C12": 140, "C13": 110, "C33": 381, "C44": 123, "C66": 133}, "band_gap_eV": {"HSE06": 5.62, "DD-r²SCAN": 6.79, "r²SCAN": 4.91}, "gap_under_pressure_meV_per_GPa": {"HSE06": 43.7, "DD-r²SCAN": 43.8, "r²SCAN": 42.1, "G₀W₀": 47.5}, "dipole_to_add_per_unit_charge_for_the_conduction_band_in_HSE06_eV": [12.2, 12.2, 4.4, 0.0, 0.0, 0.0]}, "states": [{"charge": -1, "net_spin_μB": 1, "structure_in_HSE06": {"point_group_within_0.04_Å": "m", "in_words": "One Be has 4 N at 1.77 to 1.83 Å, and lies on a site of Al, which in the perfect crystal has 4 neighbours at a mean 1.89 Å. One Be has 3 N at 1.70 to 1.73 Å, and lies 0.40 Å from a site of Al, which in the perfect crystal has 4 neighbours at a mean 1.89 Å. The host's other largest moves are N by 0.30 Å. The largest moments, in μB, are 0.67 on N.", "nearest_atoms_Å": ["Be 0.00 -0.92 1.46", "Be 0.00 0.92 -1.46", "N 0.00 -0.77 -1.67", "N 1.48 1.79 -1.64", "N -1.48 1.79 -1.64", "N 0.00 0.82 1.12", "N 1.50 -1.73 0.86", "N -1.50 -1.73 0.86", "N 0.00 -0.86 3.29"]}, "Bader_charges_and_volumes_in_HSE06": "Be +1.72 e and 1.7 Å³; Be +1.72 e and 1.8 Å³; the perfect host's Al +2.48 e and 3.7 Å³; the perfect host's N -2.48 e and 17.0 Å³", "elastic_dipole_eV": {"HSE06": [-6.2, -6.1, -10.7, -0.3, 0.0, 0.0], "DD-r²SCAN": [-6.1, -5.9, -10.6, -0.4, 0.0, 0.0], "r²SCAN": [-6.1, -6.0, -11.2, -0.2, 0.0, 0.0]}, "relaxation_volume_Å3": {"HSE06": -6.0, "DD-r²SCAN": -5.6, "r²SCAN": -6.1}, "relaxation_volume_with_the_Fermi_level_at_the_conduction_band_Å3": {"HSE06": -13.0, "DD-r²SCAN": -12.6, "r²SCAN": -12.8}, "slopes_of_the_formation_energy": {"meV_per_%_of_biaxial_strain": {"(0 0 1)": {"HSE06": 61, "DD-r²SCAN": 60, "r²SCAN": 59}}, "meV_per_%_of_strain_under_uniaxial_stress": {"[1 0 0]": {"HSE06": 23, "DD-r²SCAN": 22, "r²SCAN": 22}, "[1 1 0], [0 1 0]": {"HSE06": 21, "DD-r²SCAN": 21, "r²SCAN": 21}}}}, {"charge": -2, "net_spin_μB": 0, "structure_in_HSE06": {"point_group_within_0.1_Å": "m", "in_words": "One Be has 4 N at 1.79 to 1.89 Å, and lies on a site of Al, which in the perfect crystal has 4 neighbours at a mean 1.89 Å. A second has the same distances.", "nearest_atoms_Å": ["Be -0.75 -1.29 0.00", "Be 0.75 1.29 0.00", "N -0.71 0.41 -0.55", "N -0.78 -1.35 1.83", "N 0.78 1.35 1.83", "N 2.28 0.48 -0.59", "N 0.73 -2.22 -0.59", "N 0.77 3.09 -0.59", "N -2.29 -2.21 -0.59"]}, "Bader_charges_and_volumes_in_HSE06": "Be +1.72 e and 1.7 Å³; Be +1.72 e and 1.7 Å³", "elastic_dipole_eV": {"HSE06": [-2.6, -2.2, -21.5, 0.0, 0.0, 0.3], "DD-r²SCAN": [-2.3, -1.8, -21.6, 0.0, 0.0, 0.4], "r²SCAN": [-2.5, -2.1, -21.6, 0.0, 0.0, 0.3]}, "relaxation_volume_Å3": {"HSE06": -7.3, "DD-r²SCAN": -6.9, "r²SCAN": -7.3}, "relaxation_volume_with_the_Fermi_level_at_the_conduction_band_Å3": {"HSE06": -21.3, "DD-r²SCAN": -20.9, "r²SCAN": -20.8}, "slopes_of_the_formation_energy": {"meV_per_%_of_biaxial_strain": {"(0 0 1)": {"HSE06": -75, "DD-r²SCAN": -81, "r²SCAN": -72}}, "meV_per_%_of_strain_under_uniaxial_stress": {"[1 0 0], [0 1 0]": {"HSE06": -24, "DD-r²SCAN": -26, "r²SCAN": -23}, "[1 1 0]": {"HSE06": -32, "DD-r²SCAN": -34, "r²SCAN": -31}}}}], "levels": [{"transition": "(-1/-2)", "notes": ["These charges' lowest forms are different centres, on unlike sites, along unlike axes or with their parts exchanged. So this level and its shifts hold only if the defect can move from one to the other."], "above_the_valence_band_eV": {"HSE06": 1.86, "DD-r²SCAN": 2.43, "r²SCAN": 1.37}, "growth_of_its_distance_from_the_valence_band_meV_per_GPa": {"HSE06": -8, "DD-r²SCAN": -8, "r²SCAN": -8}, "growth_of_its_distance_from_the_conduction_band_meV_per_GPa": {"HSE06": 52, "DD-r²SCAN": 52, "r²SCAN": 50}}], "agreement_of_the_methods": "Each of the defect's volumes and slopes has 3 methods. Of the 12 that aren't close to zero, they agree on every sign, and their range is a median 5% of the largest size. They agree on the order of the charges' volumes.", "series_in_HSE06": {"hydrostatic_pressure": {"volume_change_%": [-1.5, 0.0, 1.5], "pressure_GPa": [3.27, 0.0, -3.08], "band_gap_eV": [5.761, 5.623, 5.485], "charge_-1": {"change_in_formation_energy_meV": [-126, 0, 112], "mean_distance_from_Be_to_its_4_nearest_N_Å": [1.791, 1.804, 1.816], "mean_distance_from_Be_to_its_3_nearest_N_Å": [1.708, 1.717, 1.726]}, "charge_-2": {"change_in_formation_energy_meV": [-155, 0, 138], "mean_distance_from_Be_to_its_4_nearest_N_Å": [1.823, 1.836, 1.85]}, "(-1/-2)_between_different_centres_above_the_valence_band_eV": [1.835, 1.863, 1.889]}, "biaxial_strain_on_(0 0 1)": {"strain_%": [-2.0, -1.0, 0.0, 1.0, 2.0], "stress_GPa": [-10.51, -5.05, 0.0, 4.65, 8.92], "volume_change_per_unit_strain": 1.42, "band_gap_eV": [6.014, 5.84, 5.623, 5.405, 5.189], "rise_of_the_valence_top_beyond_its_mean_slope_meV": [28, -2, 0, -4, -15], "charge_-1": {"change_in_formation_energy_meV": [-180, -66, 0, 58, 109], "mean_distance_from_Be_to_its_4_nearest_N_Å": [1.778, 1.791, 1.804, 1.817, 1.831], "mean_distance_from_Be_to_its_3_nearest_N_Å": [1.684, 1.7, 1.717, 1.735, 1.753]}, "charge_-2": {"change_in_formation_energy_meV": [51, 68, 0, -79, -164], "mean_distance_from_Be_to_its_4_nearest_N_Å": [1.811, 1.823, 1.836, 1.85, 1.864]}, "(-1/-2)_between_different_centres_above_the_valence_band_eV": [2.094, 1.998, 1.863, 1.726, 1.59]}, "uniaxial_stress_along_[1 0 0]_unless_another_is_named": {"strain_%": [-1.0, 0.0, 1.0], "stress_GPa": [-3.53, 0.0, 3.35], "volume_change_per_unit_strain": 0.51, "band_gap_eV": [5.698, 5.623, 5.544], "charge_-1": {"direction": ["[1 0 0]", null, "[1 1 0]"], "change_in_formation_energy_meV": [-25, 0, 20], "mean_distance_from_Be_to_its_4_nearest_N_Å": [1.799, 1.804, 1.808], "mean_distance_from_Be_to_its_3_nearest_N_Å": [1.711, 1.717, 1.723]}, "charge_-2": {"direction": ["[1 0 0]", null, "[1 1 0]"], "change_in_formation_energy_meV": [20, 0, -35], "mean_distance_from_Be_to_its_4_nearest_N_Å": [1.832, 1.836, 1.841]}, "(-1/-2)_between_different_centres_above_the_valence_band_eV": [1.908, 1.863, 1.809]}}, "run_times": ["HSE06 relaxation and search for lower states of the perfect supercell, in the DFT code (300 atoms): 30 s on one H100.", "HSE06 relaxation and search for lower states, in the DFT code, 2 runs (300 atoms): 36 s each on one H100.", "HSE06 relaxations and searches for lower states under strain of the perfect supercell, in the DFT code, 4 runs (300 atoms): 50 to 97 s each on one H200.", "HSE06 relaxations and searches for lower states under strain, in the DFT code, 2 runs (300 atoms): 187 to 189 s each on one H100.", "DD-r²SCAN relaxation and search for lower states of the perfect supercell, in the DFT code (300 atoms): 43 s on one H200.", "DD-r²SCAN relaxation and search for lower states, in the DFT code, 2 runs (300 atoms): 41 to 43 s each on one H100.", "r²SCAN relaxation and search for lower states of the perfect supercell, in the DFT code (300 atoms): 66 s on 16 vCPUs (AMD EPYC).", "r²SCAN relaxation and search for lower states, in the DFT code, 2 runs (300 atoms): 113 to 206 s each on 16 vCPUs (Intel Xeon 6975P-C)."]}